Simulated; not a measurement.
{"property": "nucleation of a metal on a surface: a small cluster, flat against heaped", "metal": "Au", "atoms": 4, "substrate": "monolayer h-BN", "series": ["Au clusters on monolayer h-BN, by the number of atoms", "Clusters of 4 atoms on monolayer h-BN, by the metal", "Clusters of 4 Au atoms, by the substrate"], "slab": "It's one free-standing layer. Its cell has 50 atoms.", "method": "Plane-wave PAW DFT, with a dipole correction, a 2×2 k-mesh and 0.03 eV of Gaussian smearing, from which the energies are extrapolated to none. r²SCAN+rVV10 (cutoff 510 eV) chose the structures. PBEsol (510 eV) and rev-vdW-DF2 (510 eV) relaxed those again wherever they give a value, with no wider search. Each of these has its own lattice constant. HSE06+D3(BJ) (510 eV) gives single points on r²SCAN+rVV10's structures. In the DFT code each final energy had a search for lower electronic states with collinear spins, which doesn't try every magnetic order. There is no spin–orbit, zero-point or thermal term, and no vibrations were calculated. The free atom is in each method's lowest state, which needn't be the real atom's.", "search": "The learned potentials PET-MAD-S v1.6.0 and PET-OMat-S v1.0.0 (with D3) and a third one relaxed 450 random, grown and altered starts, and any that split or came within 4.3 Å of its periodic image was dropped. r²SCAN+rVV10 at 450 eV on a 1×1 k-mesh shifted off Γ began to relax 17 of their low structures, and went on with 12, of which 8 had the full settings. A potential also chose some of the relaxations' steps, but every structure here ends on DFT's own forces (at most 0.06 eV/Å, or 0.08 in the other relaxed methods).", "definitions": "A cluster is heaped if an atom sits on top of others, or stands over 1.2 Å above one and clearly further from the slab, so an upright one counts. Any other is called flat, and can be tilted, puckered or even three-dimensional. Either may be a saddle. One under which a bond of the slab has parted counts apart, as reacted. Reactions, alloying and defects weren't searched for. But for their difference, the energies are of the lower of flat and heaped, and a positive binding is a gain.", "known_errors": "This method missed our own marks against measurements. In r²SCAN+rVV10, dimers' binding on metals had a median error of 47% (0.09 eV; always guessing the measured median gives 34%), too strong in 6 of 14, with the right sign in 10 of 11 changes over 0.1 eV. Lone atoms' binding, nearly all on metals, had a median error of 26% (0.53 eV; always guessing the measured median gives 15%), too strong in 21 of 26, with the right sign in 48 of 62 changes over 0.1 eV. Whether the flat cluster of six is the lower gave the observed wetting in 50 of 59 pairs, and wrongly said 'wets' in 9 and 'does not wet' in 0, while guessing that metals alone are wetted gets 50. No nitride, silica or passivated face was among these. A search of twice the effort from another seed, on 25 random pairs of this sort, ended over 0.1 eV lower for 8 of 129 structures and as much higher for 1 (by at most 1.2 eV, or 11% of that one's binding against free atoms). It found 6 forms that the first hadn't, and missed 3. With a denser mesh (and a metal one layer thicker) or a wider sheet, the binding per atom of 12 clusters of four against free atoms moved by at most 0.09 eV (2%). Heaped less flat moved by at most 0.11 eV (10% of its mean size), but for one case whose new search missed the lowest heap, by 2.0 eV.", "energies_eV": {"heaped less flat, for the whole cluster (positive if flat is lower)": {"r²SCAN+rVV10": -0.6, "rev-vdW-DF2": -0.57, "HSE06+D3(BJ)": -0.48}, "binding per atom, against lone adatoms": {"r²SCAN+rVV10": 1.54, "PBEsol": 1.66, "rev-vdW-DF2": 1.5, "HSE06+D3(BJ)": 1.49}, "binding of the last atom, against a lone adatom": {"r²SCAN+rVV10": 2.5, "PBEsol": 2.61, "rev-vdW-DF2": 2.46}, "energy per atom over the bulk metal": {"r²SCAN+rVV10": 1.74, "PBEsol": 1.67, "rev-vdW-DF2": 1.49}, "binding per atom, against free atoms": {"r²SCAN+rVV10": 2.08, "PBEsol": 2.07, "rev-vdW-DF2": 1.88, "HSE06+D3(BJ)": 1.8}, "binding against two clusters, of 2 and 2 atoms": {"r²SCAN+rVV10": 1.11, "PBEsol": 1.0, "rev-vdW-DF2": 0.92, "HSE06+D3(BJ)": 0.99}}, "agreement_on_the_sign": {"heaped less flat, for the whole cluster (positive if flat is lower)": "all 3 DFT methods agree", "binding per atom, against lone adatoms": "all 4 DFT methods agree"}, "changes_of_form": ["In PBEsol the flat cluster became heaped.", "Of the flat structures that r²SCAN+rVV10 followed, 6 became heaped. So the one that is given may be barely stable, or a saddle."], "structures_in_r²SCAN+rVV10": {"surface_cell_ang": [[12.5, 0.0], [6.25, 10.82]], "flat": {"shape": "planar", "raised_atoms": 0, "distances_between_neighbours_ang": [2.6, 2.65, 2.65, 2.66, 2.66], "each_atom's_nearest_in_the_slab_ang": ["B 3.14, N 3.37, N 3.39", "B 2.97, N 3.17, N 3.35, N 3.39", "B 3.11, N 3.33, N 3.45, N 3.51", "B 3.13, N 3.42, N 3.46, N 3.48"], "heights_over_the_clean_slab's_highest_atom_but_H_ang": [3.05, 2.9, 3.04, 3.08], "largest_move_of_a_slab_atom_but_H_ang": 0.13, "bader_charge_e": -0.01, "atoms'_Hirshfeld_moments_muB": [0.0, 0.0, 0.0, 0.0], "moment_of_the_cell_muB": 0.0, "highest_filled_and_lowest_empty_level_on_the_mesh_from_the_vacuum_eV": [-5.59, -4.45], "binding_within_the_cluster_lifted_off_and_frozen_eV": 6.8, "binding_of_that_frozen_cluster_to_the_slab_eV": 0.91, "distance_to_its_periodic_image_ang": 8.8, "atoms_from_its_middle_ang": ["Au 0.01 2.31 0.03", "Au -1.30 0.00 -0.12", "Au 1.30 0.00 0.02", "Au 0.00 -2.31 0.06"], "nearest_slab_atoms_ang": ["B -1.21 -0.17 -3.08", "B 1.28 -0.17 -3.08", "B 0.03 -2.33 -3.07", "B 0.03 2.00 -3.09", "N -2.47 0.56 -3.01", "N 2.53 0.56 -3.02", "N 0.03 0.56 -3.14", "N -1.22 2.72 -3.08", "N 1.28 2.72 -3.08", "N -1.22 -1.61 -3.10", "N 0.03 -3.77 -3.03"]}, "heaped": {"shape": "planar", "raised_atoms": 2, "distances_between_neighbours_ang": [2.51, 2.53, 2.62, 2.73], "each_atom's_nearest_in_the_slab_ang": ["B 3.74", "N 2.22", "N 4.75", "B 2.72, N 3.03"], "heights_over_the_clean_slab's_highest_atom_but_H_ang": [3.56, 2.36, 4.88, 2.7], "largest_move_of_a_slab_atom_but_H_ang": 0.16, "bader_charge_e": -0.14, "atoms'_Hirshfeld_moments_muB": [0.0, 0.0, 0.0, 0.0], "moment_of_the_cell_muB": 0.0, "highest_filled_and_lowest_empty_level_on_the_mesh_from_the_vacuum_eV": [-5.72, -3.38], "binding_within_the_cluster_lifted_off_and_frozen_eV": 6.68, "binding_of_that_frozen_cluster_to_the_slab_eV": 1.63, "distance_to_its_periodic_image_ang": 8.1, "atoms_from_its_middle_ang": ["Au -0.57 0.17 0.19", "Au 1.78 -0.56 -1.02", "Au 1.59 -0.53 1.51", "Au -2.80 0.92 -0.67"], "nearest_slab_atoms_ang": ["N 2.11 -0.64 -3.21", "B 0.84 -1.38 -3.35", "B 2.11 0.83 -3.33", "B -2.88 0.80 -3.39", "B 3.38 -1.38 -3.25", "N -4.13 1.52 -3.33", "N -1.63 1.53 -3.53", "N -2.89 -0.65 -3.48", "N -0.39 -0.64 -3.49", "N 0.87 1.53 -3.46", "N 0.86 -2.81 -3.38"]}}, "states_in_HSE06+D3(BJ)": {"flat": {"moment_of_the_cell_muB": 0.0, "highest_filled_and_lowest_empty_level_on_the_mesh_from_the_vacuum_eV": [-5.64, -4.04]}, "heaped": {"moment_of_the_cell_muB": 0.0, "highest_filled_and_lowest_empty_level_on_the_mesh_from_the_vacuum_eV": [-5.83, -3.02]}, "clean slab": {"band_edges_from_the_vacuum_on_a_3x3_mesh_through_Gamma_eV": [-6.57, -0.9]}, "D3's_part_of_heaped_less_flat_which_can_jump_with_coordination_eV": 0.18}, "beyond_DFT": "RPA single points on r²SCAN+rVV10's structures put the heaped cluster -0.48 eV from the flat one. They take PBEsol's orbitals without spin, a cutoff of 570 eV, a screening cutoff of 300 eV and the same k-mesh, and their convergence in those wasn't tested.", "lone_adatom": {"binding_against_the_free_atom_eV": {"r²SCAN+rVV10": 0.54, "PBEsol": 0.41, "rev-vdW-DF2": 0.38, "HSE06+D3(BJ)": 0.32}, "in_r²SCAN+rVV10": {"each_atom's_nearest_in_the_slab_ang": ["N 2.39"], "heights_over_the_clean_slab's_highest_atom_but_H_ang": [2.45], "largest_move_of_a_slab_atom_but_H_ang": 0.07, "bader_charge_e": -0.11, "atoms'_Hirshfeld_moments_muB": [0.8], "moment_of_the_cell_muB": 1.0, "highest_filled_and_lowest_empty_level_on_the_mesh_from_the_vacuum_eV": [-5.45, -4.03]}}, "free_atom's_unpaired_electrons": {"r²SCAN+rVV10": 1.0, "PBEsol": 1.0, "rev-vdW-DF2": 1.0, "HSE06+D3(BJ)": 1.0}, "bulk_metal_cohesive_energy_eV": {"r²SCAN+rVV10": 3.82, "PBEsol": 3.73, "rev-vdW-DF2": 3.37}, "clean_slab_in_r²SCAN+rVV10": {"band_edges_from_the_vacuum_on_a_3x3_mesh_through_Gamma_eV": [-6.04, -0.84]}, "other_runs": "Those of the lone adatom, the clean slab and the other references are in this pair's record of two atoms, and each smaller cluster's in its own.", "run_times": ["relaxations with a learned potential, and not DFT, 5 runs (54 atoms): 1 to 10 s each on one shared H100.", "search for a cluster's structures on the learned potential PET-MAD-S v1.6.0 (54 atoms): 280 s on 8 vCPUs (AMD EPYC).", "search for a cluster's structures on the learned potential PET-OMat-S v1.0.0 (54 atoms): 383 s on 8 vCPUs (AMD EPYC).", "r²SCAN+rVV10 points of a first look at a cluster, in the DFT code, 5 runs (54 atoms): 34 to 47 s each on 8 vCPUs (AMD EPYC).", "r²SCAN+rVV10 points of a first look at a cluster (first steps chosen on PET-MAD-S v1.6.0, corrected to them), in the DFT code, 5 runs (54 atoms): 39 to 56 s each on 8 vCPUs (AMD EPYC).", "r²SCAN+rVV10 points of a first look at a cluster (first steps chosen on PET-OMat-S v1.0.0, corrected to them), in the DFT code, 7 runs (54 atoms): 36 to 59 s each on 8 vCPUs (AMD EPYC).", "r²SCAN+rVV10 points that relax a cluster (first steps chosen on PET-OMat-S v1.0.0, corrected to them), in the DFT code, 4 runs (54 atoms): 18 to 111 s each on 8 vCPUs (AMD EPYC).", "r²SCAN+rVV10 points that relax a cluster (first steps chosen on PET-MAD-S v1.6.0, corrected to them), in the DFT code, 3 runs (54 atoms): 19 to 55 s each on 8 vCPUs (AMD EPYC).", "r²SCAN+rVV10 points that relax a cluster, in the DFT code (54 atoms): 11 s on 8 vCPUs (AMD EPYC).", "r²SCAN+rVV10 points that relax a cluster, with the search for lower states (first steps chosen on PET-MAD-S v1.6.0, corrected to them), in the DFT code, 2 runs (54 atoms): 167 to 301 s each on 16 vCPUs (AMD EPYC, Intel Xeon).", "r²SCAN+rVV10 points that relax a cluster, with the search for lower states (first steps chosen on PET-OMat-S v1.0.0, corrected to them), in the DFT code, 3 runs (54 atoms): 66 to 304 s each on 16 vCPUs (AMD EPYC).", "r²SCAN+rVV10 points that relax a cluster, with the search for lower states, in the DFT code, 4 runs (54 atoms): 75 to 196 s each on 16 vCPUs (AMD EPYC, Intel Xeon).", "PBEsol points that relax a cluster, with the search for lower states, in the DFT code, 2 runs (54 atoms): 49 to 87 s each on 16 vCPUs (AMD EPYC, Intel Xeon).", "rev-vdW-DF2 points that relax a cluster, with the search for lower states, in the DFT code (54 atoms): 58 s on 16 vCPUs (AMD EPYC).", "HSE06+D3(BJ) single point of a cluster on its slab, with the search for lower states, in the DFT code (54 atoms): 736 s on 32 vCPUs (AMD EPYC 9755).", "r²SCAN+rVV10 single points of a cluster lifted off its slab, with the search for lower states, in the DFT code, 2 runs (4 atoms): 69 to 116 s each on 8 vCPUs (AMD EPYC, AMD EPYC 9755).", "PBEsol points that relax a cluster, with the search for lower states (first steps chosen on PET-OMat-S v1.0.0, corrected to them), in the DFT code (54 atoms): 43 s on 16 vCPUs (AMD EPYC).", "rev-vdW-DF2 points that relax a cluster, with the search for lower states (first steps chosen on PET-OMat-S v1.0.0, corrected to them), in the DFT code (54 atoms): 70 s on 16 vCPUs (AMD EPYC).", "HSE06+D3(BJ) single point of a cluster on its slab, with the search for lower states, in the DFT code (54 atoms): 25 s on one H200.", "RPA single points on PBEsol's orbitals in the DFT code (54 atoms): 559 s on one H100."]}